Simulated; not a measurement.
{"material": "Cmcm TiSi₂(010) on R-3c Ba₃W₂O₉(01-12)", "family": "metals on semiconductors and insulators", "design": {"substrate": "Ba3W2O9", "film": "TiSi2 Cmcm", "fit": 1}, "method": "One abrupt interface between two stoichiometric slabs in vacuum, at 0 K, with the film strained to the substrate. Indices are on the axes of each space group's standard setting. Each crystal was relaxed beforehand in r²SCAN+rVV10 in VASP. The learned potential PET-MAD ranked its faces and endings, and with D3 chose the arrangement, and but for magnetic metals and some other magnets set the film's thinning and inner displacements and each slab's far face, which DFT holds as they are. r²SCAN+rVV10 in our DFT code (PAW, 480 eV, dipole correction) relaxed up to 6 Å on each side of the interface, and the same atoms of each slab alone, for up to three pairs of endings. The values are those of the pair with the highest work of separation less the cost of its two cuts, which is the potential's less what the bare slabs gain in DFT. Band edges are those of the unstrained bulk crystals in HSE06, plus any spin–orbit shift from r²SCAN in VASP, lined up by the atoms' potentials in each slab's middle, and followed to the interface along any field there.", "check_against_measurements": {"summary": "The barriers were compared with published measurements on 249 pairs, whatever face was measured and with a pair's two barriers related by its measured gap, and were 0.45 eV off for electrons and 0.53 for holes (root mean square), with the largest misses on wide gaps. Their differences between two substrates under one metal beat predicting none, though for electrons only narrowly without the gaps of over 5 eV, but those between two metals on one substrate didn't: they were 0.44 eV off against 0.38, though 70% of those measured at 0.2 eV or more had the right sign. The works were compared with those of 62 pairs, mostly from liquid drops on ceramics or glass and then raised by 28% (the median by which the solid metals' calculated surface energies exceed their liquids' measured surface tensions), and were 0.76 J/m² too high on average, most of all on nitrides, SiC and diamond, and their differences were worse than predicting none (1.04 against 0.54 J/m²). The dipole is unchecked. Where two metals' barriers were calculated to differ by 0.65 eV or more, the measured difference was typically a third of that, so a ranking of metals is the calculation's, and may not hold in real contacts. The 25 electron barriers that were calculated at 0.6 eV or less, with 1.5 eV or more for holes, were 0.5 eV too low on average. About a fifth of the library was added after this comparison: most of its magnets, ordered alloys and semimetals, every crystal of over 24 atoms, and those with Pr, Nd or a noble gas. Eleven electron barriers with those metals, seven of them Cr's, were then 0.77 eV off, or 0.43 without Cr on BN, which was 2.2 eV too low. Three more were stopped unfinished.", "properties": {"electron barrier": {"bar": "missed, with an error in a change of substrate of 0.63 eV, against a bar of 0.40 and 1.31 for predicting no change", "least_change_taken_as_resolved": "0.65 eV"}, "hole barrier": {"bar": "missed, with an error in a change of substrate of 0.80 eV, against a bar of 0.40 and 1.71 for predicting no change", "least_change_taken_as_resolved": "0.8 eV"}}, "failed": {"a barrier's change between two metals on one substrate": "an error of 0.44 eV, against a bar of 0.40 and 0.38 for predicting no change", "work of separation": "an error in a change of 1.04 J/m², against a bar of 0.45 and 0.54 for predicting no change"}}, "known_limit": "Against measurements of liquid metals on crystals with a gap, this method's works of separation did worse than predicting no change. They are those of ideal, clean faces, and can be many times the measured ones, above all on diamond, SiC and nitrides.", "warnings": ["Only those faces of Ba₃W₂O₉ that have small cells were tried, so it may have one of lower energy.", "Nothing tests how far the two crystals would react in time, or whether this interface could be grown. Other faces, endings or oxygen contents can give very different values."], "caution": "Some of these results are doubtful; see the notes after them.", "substrate": {"formula": "Ba3W2O9", "space_group": "R-3c", "lattice_lengths_A": [10.1, 10.1, 13.839], "face": "(01-12)", "cells_in_the_ending": 1, "outer_planes_before_relaxing": "O₂, Ba₂O₂ at 0.9 Å, W₂O₂ at 1.6 Å, O₂ at 1.8 Å (the cut goes through a plane of O₄, and leaves it partly filled, with O₂)", "on_the_relaxed_bare_face": "each element's outermost atom lies at a depth of 0.0 Å for O, 1.0 Å for Ba and 1.3 Å for W", "hse06_gap_eV": 4.92, "r2scan_rvv10_gap_without_spin_orbit_coupling_eV": 3.89, "spin_orbit_coupling_included": true, "bare_ionisation_energy_eV": 7.13, "bare_electron_affinity_eV": 2.21}, "film": {"formula": "TiSi2", "space_group": "Cmcm", "lattice_lengths_A": [3.522, 13.501, 3.563], "face": "(010)", "cells_in_the_ending": 1, "outer_planes_before_relaxing": "Ti, Si at 0.6 Å, Si at 2.2 Å, Ti at 2.8 Å", "on_the_relaxed_bare_face": "each element's outermost atom lies at a depth of 0.0 Å for Ti and 0.3 Å for Si", "note": "The lattice lengths are the unstrained crystal's, and the bare levels the strained film's.", "bare_work_function_eV": 3.61}, "fit": "6 cells of TiSi₂(010) on 1 of Ba₃W₂O₉(01-12), with [001] along [01-1-1], in 75.1 Å² and 184 atoms; the film is strained by +4.3% and −4.4% in the plane and +0.6% along its normal", "values": {"electron_barrier_eV": 0.46, "hole_barrier_eV": 4.47, "work_of_separation_J_per_m2": 1.02, "shortest_distance_across_A": 1.96, "interface_dipole_eV": 0.94}, "standard_errors": {}, "definitions": {"electron_barrier_eV": "The substrate's conduction edge less the Fermi level.", "hole_barrier_eV": "The Fermi level less the substrate's valence edge.", "work_of_separation_J_per_m2": "The energy to part the interface into two relaxed slabs, with the film still strained.", "shortest_distance_across_A": "The shortest distance between an atom of the substrate and one of the film.", "interface_dipole_eV": "How far joining raises the film's levels against the substrate's, from where a common vacuum level puts them."}, "search": ["the learned potential PET-MAD, with D3's dispersion, relaxed 30 placings of 3 pairs of endings, and has a work of separation of 1.28 J/m² for this one", "Ba₃W₂O₉ ends, before relaxing and in one cell of its face, in O₂, Ba₂O₂ at 0.9 Å, W₂O₂ at 1.6 Å, O₂ at 1.8 Å (the cut goes through a plane of O₄, and leaves it partly filled, with O₂)", "TiSi₂ ends, before relaxing and in one cell of its face, in Ti, Si at 0.6 Å, Si at 2.2 Å, Ti at 2.8 Å"], "other_endings": ["in the same DFT with TiSi₂ ending in Si, Ti at 0.6 Å, Si₂ at 2.6 Å, which ranks 0.12 J/m² behind: electron barrier 0.65 eV, hole barrier 4.28 eV, dipole +1.38 eV and work of separation 0.67 J/m², with a bare work function of 4.23 eV for TiSi₂ and Si–O nearest across (its joined cell's furthest atom, of Si, moved 0.26 Å)", "in the same DFT with TiSi₂ ending in Si₂, Ti at 2.0 Å, Si at 2.6 Å, which ranks 0.37 J/m² behind: electron barrier 0.86 eV, hole barrier 4.06 eV, dipole +2.21 eV and work of separation 0.66 J/m², with a bare work function of 5.28 eV for TiSi₂ and Si–O nearest across (its joined cell's furthest atom, of Si, moved 0.19 Å)"], "bonding": "shortest distance across 1.96 Å (Ti–O, the film's atom first); contacts within 1.17 times their covalent radii and 0.7 Å of both atoms' shortest: Ti–O 5.3 per nm² at 1.96–2.16 Å, Ti–Ba 2.7 per nm² at 3.35–3.36 Å, Si–Ba 2.7 per nm² at 3.54 Å", "structure": {"cell_A": [[7.435, 0.0, 0.0], [0.0, 10.1, 0.0], [0.0, 0.0, 48.0]], "symbols": "O O Ba Ba O O W W O O O O Ba Ba O O O O O O W W O O Ba Ba O O O O Ba Ba O O W W O O O O Ba Ba O O O O O O W W O O Ba Ba O O O O Ba Ba O O W W O O O O Ba Ba O O O O O O W W O O Ba Ba O O O O Ba Ba O O W W O O O O Ba Ba O O O O O O W W O O Ba Ba O O Si Si Ti Si Si Ti Si Si Ti Si Si Ti Si Si Ti Si Si Ti Si Si Ti Si Si Ti Si Si Ti Si Si Ti Si Si Ti Si Si Ti Si Si Ti Si Si Ti Si Si Ti Si Si Ti Si Si Ti Si Si Ti Si Si Ti Si Si Ti Si Si Ti Si Si Ti Si Si Ti Si Si Ti", "substrate_atoms": 112, "positions_from_the_learned_potential_A": [[0.38, 1.06, 6.52], [4.1, 3.99, 6.51], [1.54, 3.4, 7.51], [5.26, 1.65, 7.51], [1.57, 8.51, 7.32], [5.29, 6.64, 7.32], [1.0, 0.01, 7.85], [4.71, 5.04, 7.85], [2.64, 0.84, 8.11], [6.36, 4.21, 8.11], [6.58, 9.45, 8.3], [2.86, 5.7, 8.3], [0.08, 6.86, 9.08], [3.8, 8.3, 9.07], [0.16, 1.53, 9.17], [3.87, 3.52, 9.17], [4.88, 5.76, 9.85], [1.16, 9.39, 9.85], [1.38, 4.23, 10.02], [5.1, 0.82, 10.02], [3.0, 5.03, 10.27], [6.72, 0.03, 10.28], [2.52, 6.69, 10.83], [6.23, 8.46, 10.83], [2.44, 1.63, 10.88], [6.16, 3.42, 10.88], [3.62, 4.26, 11.79], [7.34, 0.79, 11.79], [7.29, 5.86, 11.93], [3.57, 9.29, 11.93], [1.03, 8.43, 12.78], [4.75, 6.72, 12.78], [0.97, 3.41, 12.82], [4.69, 1.64, 12.82], [0.49, 5.05, 13.42], [4.21, 0.0, 13.42], [2.08, 5.88, 13.69], [5.8, 9.27, 13.69], [6.01, 4.31, 13.78], [2.3, 0.74, 13.78], [7.01, 1.72, 14.57], [3.3, 3.33, 14.57], [7.01, 6.52, 14.57], [3.3, 8.63, 14.57], [4.3, 0.74, 15.36], [0.58, 4.31, 15.36], [0.8, 9.27, 15.45], [4.51, 5.88, 15.45], [2.39, 0.0, 15.72], [6.11, 5.05, 15.72], [1.9, 1.64, 16.32], [5.62, 3.41, 16.32], [1.84, 6.72, 16.36], [5.56, 8.43, 16.36], [3.02, 9.29, 17.21], [6.74, 5.86, 17.21], [6.71, 0.81, 17.36], [2.99, 4.24, 17.36], [0.46, 3.38, 18.2], [4.18, 1.67, 18.2], [0.4, 8.46, 18.24], [4.12, 6.69, 18.24], [7.35, 0.0, 18.85], [3.63, 5.05, 18.85], [1.5, 0.83, 19.12], [5.22, 4.22, 19.12], [5.44, 9.36, 19.2], [1.72, 5.79, 19.2], [6.44, 6.77, 20.0], [2.72, 8.38, 20.0], [6.44, 1.47, 20.0], [2.72, 3.58, 20.0], [3.72, 5.79, 20.79], [0.0, 9.36, 20.79], [0.22, 4.22, 20.87], [3.94, 0.83, 20.87], [1.81, 5.05, 21.14], [5.53, 0.0, 21.14], [1.33, 6.69, 21.75], [5.04, 8.46, 21.75], [1.27, 1.67, 21.79], [4.99, 3.38, 21.79], [2.47, 4.27, 22.67], [6.19, 0.78, 22.67], [6.01, 5.8, 22.93], [2.29, 9.35, 22.93], [7.32, 8.4, 23.5], [3.61, 6.74, 23.51], [7.21, 3.44, 23.78], [3.49, 1.61, 23.79], [6.74, 5.07, 24.42], [3.02, 10.07, 24.42], [0.89, 5.93, 24.53], [4.61, 9.22, 24.54], [4.86, 4.13, 25.02], [1.14, 0.92, 25.03], [5.91, 1.64, 25.35], [2.2, 3.41, 25.35], [5.76, 6.46, 25.54], [2.04, 8.69, 25.54], [3.32, 0.66, 26.32], [7.03, 4.39, 26.32], [7.11, 9.68, 26.83], [3.39, 5.48, 26.82], [1.4, 0.24, 26.88], [5.12, 4.82, 26.87], [1.41, 1.77, 27.86], [5.13, 3.28, 27.85], [0.7, 6.84, 27.11], [4.42, 8.31, 27.11], [2.02, 9.08, 28.11], [5.73, 6.07, 28.11], [0.06, 2.53, 41.49], [1.92, 4.21, 41.44], [0.06, 4.21, 39.44], [1.92, 2.53, 38.86], [0.06, 5.89, 37.32], [1.92, 4.21, 36.67], [0.06, 4.2, 34.73], [1.92, 2.53, 34.67], [0.05, 2.53, 32.72], [1.9, 4.16, 32.05], [0.07, 4.2, 30.39], [1.99, 5.88, 30.2], [3.78, 2.53, 41.49], [5.63, 4.21, 41.44], [3.78, 4.21, 39.44], [5.64, 2.53, 38.86], [3.78, 5.89, 37.32], [5.64, 4.21, 36.67], [3.78, 4.2, 34.73], [5.63, 2.53, 34.67], [3.77, 2.53, 32.72], [5.65, 4.16, 32.01], [3.76, 4.16, 30.51], [5.65, 5.94, 30.04], [0.06, 5.9, 41.49], [1.92, 7.58, 41.44], [0.06, 7.58, 39.44], [1.92, 5.89, 38.86], [0.06, 9.26, 37.32], [1.92, 7.58, 36.67], [0.06, 7.58, 34.73], [1.92, 5.89, 34.66], [0.05, 5.86, 32.73], [1.94, 7.56, 32.15], [0.1, 7.55, 30.56], [1.93, 9.22, 30.04], [3.78, 5.9, 41.49], [5.63, 7.58, 41.44], [3.78, 7.58, 39.44], [5.64, 5.89, 38.86], [3.78, 9.26, 37.32], [5.64, 7.58, 36.67], [3.78, 7.58, 34.73], [5.64, 5.89, 34.67], [3.81, 5.87, 32.73], [5.66, 7.6, 32.15], [3.82, 7.6, 30.56], [5.7, 9.28, 30.19], [0.06, 9.26, 41.49], [1.92, 0.84, 41.44], [0.06, 0.84, 39.44], [1.92, 9.26, 38.86], [0.06, 2.53, 37.32], [1.92, 0.84, 36.67], [0.06, 0.86, 34.73], [1.92, 9.27, 34.67], [0.09, 9.29, 32.73], [1.93, 0.9, 32.01], [0.04, 0.89, 30.51], [1.86, 2.47, 29.8], [3.78, 9.26, 41.49], [5.63, 0.84, 41.44], [3.78, 0.84, 39.44], [5.64, 9.26, 38.86], [3.78, 2.53, 37.32], [5.64, 0.84, 36.67], [3.78, 0.86, 34.73], [5.64, 9.27, 34.66], [3.76, 9.29, 32.73], [5.62, 0.89, 32.05], [3.79, 0.86, 30.39], [5.58, 2.59, 29.8]], "relaxed_positions_A": [[0.38, 1.06, 6.52], [4.1, 3.99, 6.51], [1.54, 3.4, 7.51], [5.26, 1.65, 7.51], [1.57, 8.51, 7.32], [5.29, 6.64, 7.32], [1.0, 0.01, 7.85], [4.71, 5.04, 7.85], [2.64, 0.84, 8.11], [6.36, 4.21, 8.11], [6.58, 9.45, 8.3], [2.86, 5.7, 8.3], [0.08, 6.86, 9.08], [3.8, 8.3, 9.07], [0.16, 1.53, 9.17], [3.87, 3.52, 9.17], [4.88, 5.76, 9.85], [1.16, 9.39, 9.85], [1.38, 4.23, 10.02], [5.1, 0.82, 10.02], [3.0, 5.03, 10.27], [6.72, 0.03, 10.28], [2.52, 6.69, 10.83], [6.23, 8.46, 10.83], [2.44, 1.63, 10.88], [6.16, 3.42, 10.88], [3.62, 4.26, 11.79], [7.34, 0.79, 11.79], [7.29, 5.86, 11.93], [3.57, 9.29, 11.93], [1.03, 8.43, 12.78], [4.75, 6.72, 12.78], [0.97, 3.41, 12.82], [4.69, 1.64, 12.82], [0.49, 5.05, 13.42], [4.21, 0.0, 13.42], [2.08, 5.88, 13.69], [5.8, 9.27, 13.69], [6.01, 4.31, 13.78], [2.3, 0.74, 13.78], [7.01, 1.72, 14.57], [3.3, 3.33, 14.57], [7.01, 6.52, 14.57], [3.3, 8.63, 14.57], [4.3, 0.74, 15.36], [0.58, 4.31, 15.36], [0.8, 9.27, 15.45], [4.51, 5.88, 15.45], [2.39, 0.0, 15.72], [6.11, 5.05, 15.72], [1.9, 1.64, 16.32], [5.62, 3.41, 16.32], [1.84, 6.72, 16.36], [5.56, 8.43, 16.36], [3.02, 9.29, 17.21], [6.74, 5.86, 17.21], [6.71, 0.81, 17.36], [2.99, 4.24, 17.36], [0.46, 3.38, 18.2], [4.18, 1.67, 18.2], [0.4, 8.46, 18.24], [4.12, 6.69, 18.24], [7.35, 0.0, 18.85], [3.63, 5.05, 18.85], [1.5, 0.83, 19.12], [5.22, 4.22, 19.12], [5.44, 9.36, 19.2], [1.72, 5.79, 19.2], [6.44, 6.77, 20.0], [2.72, 8.38, 20.0], [6.44, 1.47, 20.0], [2.72, 3.58, 20.0], [3.72, 5.79, 20.79], [0.0, 9.36, 20.79], [0.22, 4.22, 20.87], [3.94, 0.83, 20.87], [1.81, 5.05, 21.14], [5.53, 0.0, 21.14], [1.33, 6.69, 21.75], [5.04, 8.46, 21.75], [1.27, 1.67, 21.79], [4.99, 3.38, 21.79], [2.47, 4.25, 22.64], [6.18, 0.8, 22.64], [6.02, 5.79, 22.85], [2.3, 9.36, 22.85], [7.34, 8.46, 23.68], [3.62, 6.69, 23.68], [7.24, 3.42, 23.69], [3.52, 1.63, 23.69], [6.8, 5.06, 24.34], [3.08, 10.09, 24.34], [0.96, 5.92, 24.47], [4.67, 9.24, 24.47], [4.88, 4.17, 24.9], [1.16, 0.88, 24.9], [5.94, 1.7, 25.43], [2.22, 3.35, 25.43], [5.85, 6.48, 25.45], [2.13, 8.67, 25.45], [3.32, 0.7, 26.21], [7.04, 4.35, 26.21], [7.12, 9.6, 26.64], [3.4, 5.56, 26.63], [1.4, 0.2, 26.77], [5.12, 4.85, 26.77], [1.33, 1.75, 27.73], [5.05, 3.3, 27.73], [0.79, 6.79, 27.13], [4.5, 8.36, 27.13], [2.06, 9.09, 28.01], [5.78, 6.06, 28.01], [0.0, 2.53, 41.45], [1.86, 4.21, 41.41], [0.0, 4.21, 39.4], [1.86, 2.53, 38.83], [0.01, 5.89, 37.29], [1.87, 4.21, 36.64], [0.01, 4.2, 34.71], [1.86, 2.52, 34.62], [-0.0, 2.52, 32.67], [1.85, 4.15, 31.98], [0.01, 4.19, 30.35], [1.88, 5.89, 30.17], [3.72, 2.53, 41.45], [5.58, 4.21, 41.41], [3.72, 4.21, 39.4], [5.58, 2.53, 38.83], [3.72, 5.89, 37.29], [5.58, 4.21, 36.64], [3.72, 4.2, 34.71], [5.58, 2.53, 34.62], [3.72, 2.53, 32.67], [5.58, 4.18, 31.93], [3.68, 4.19, 30.4], [5.6, 5.95, 29.97], [0.0, 5.9, 41.45], [1.86, 7.58, 41.41], [0.0, 7.58, 39.4], [1.86, 5.89, 38.83], [0.01, 9.26, 37.29], [1.87, 7.58, 36.64], [0.01, 7.58, 34.72], [1.87, 5.89, 34.63], [-0.0, 5.87, 32.67], [1.87, 7.57, 32.09], [0.03, 7.58, 30.5], [1.88, 9.2, 29.97], [3.72, 5.9, 41.45], [5.58, 7.58, 41.41], [3.72, 7.58, 39.4], [5.58, 5.89, 38.83], [3.72, 9.26, 37.29], [5.58, 7.58, 36.64], [3.73, 7.58, 34.72], [5.58, 5.89, 34.62], [3.73, 5.87, 32.68], [5.59, 7.58, 32.09], [3.74, 7.58, 30.5], [5.6, 9.26, 30.17], [0.0, 9.26, 41.45], [1.86, 0.84, 41.41], [0.0, 0.84, 39.4], [1.86, 9.26, 38.83], [0.01, 2.53, 37.29], [1.87, 0.84, 36.64], [0.0, 0.85, 34.71], [1.87, 9.27, 34.62], [0.01, 9.28, 32.68], [1.86, 0.88, 31.93], [-0.03, 0.86, 30.4], [1.79, 2.49, 29.71], [3.72, 9.26, 41.45], [5.58, 0.84, 41.41], [3.72, 0.84, 39.4], [5.58, 9.26, 38.83], [3.72, 2.53, 37.29], [5.58, 0.84, 36.64], [3.73, 0.85, 34.71], [5.58, 9.26, 34.63], [3.71, 9.29, 32.67], [5.56, 0.9, 31.98], [3.73, 0.86, 30.35], [5.51, 2.57, 29.71]], "largest_force_eV_per_A": 0.042}, "notes_on_the_results": {"warnings": ["Ba₃W₂O₉'s bare levels, and so the dipole, are those of its partly filled plane, and may be far from a real surface's. So may the line-up, where the crystals hardly bond."]}, "run_times": ["structure search with the learned potential PET-MAD and D3 (184 atoms): 364 s on 16 vCPUs (Intel Xeon).", "r²SCAN+rVV10 potentials and edges of a bulk crystal in our DFT code (28 atoms): 11 s on 16 vCPUs (Intel Xeon).", "HSE06 band edges of a bulk crystal in our DFT code (28 atoms): 9 s on 60 vCPUs (AMD EPYC).", "r²SCAN+rVV10 relaxation of a slab in our DFT code, 7 runs (72 to 184 atoms): 77 to 731 s each on 16 vCPUs (Intel Xeon).", "r²SCAN+rVV10 single point of a slab in our DFT code, 7 runs (72 to 184 atoms): 34 to 914 s each on 16 vCPUs (Intel Xeon)."]}